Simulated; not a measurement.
{"formula": "Cu6CmO8Cl", "space_group": "Fm-3m", "property": "band gap", "method": {"name": "HSE06, without phonons or spin–orbit coupling", "program": "dft"}, "notes": ["HSE06 exaggerates a metal's splitting of the spins, and can make a half-metal of one that really has no such gap, or no moments.", "The calculation keeps the crystal's symmetry, so it could miss a gap that needs orbitals or charges to order, or atoms to pair.", "The remaining notes are on the crystal's structure and ground state.", "Nearly all the compounds of Cm from which the hull is built are copies of like elements' compounds, so a missing competing phase is likelier than usual.", "Without a U, r²SCAN can turn an insulating oxide or halide with moments into a metal.", "r²SCAN can give a metal moments that are too large, or that the real one lacks, and can choose the wrong order."], "caution": "Some of these results are doubtful; see the notes after them.", "structure": {"cell": {"a": 9.253}, "sites": [["Cu", "24d", 0, 0.25, 0.25], ["Cm", "4a", 0, 0, 0], ["Cl", "4b", 0.5, 0.5, 0.5], ["O", "32f", 0.1452, 0.1452, 0.1452]], "relaxed_in": "r²SCAN", "starting_structure": "a guess, made by putting other elements into another crystal's structure, with its cell estimated from like compounds, by learned potentials and a fit to DFT's volumes"}, "values": {"band_gap_eV": 0.0, "gap_of_one_spin_eV": 2.74}, "ground_state": {"method": "r²SCAN", "program": "dft", "energy_above_hull_meV_per_atom": 0, "band_gap_eV": 0.0, "band_gap_with_spin_orbit_eV": 0.0, "magnetic_order": "ferrimagnetic", "kind_of_order_is_decided_in_this_method": false}, "notes_on_the_results": {"notes": ["It is a half-metal in HSE06: the minority spin has a gap of 2.74 eV, with the Fermi level about 0.4 eV above the gap's lower edge.", "In r²SCAN it isn't a half-metal.", "The remaining notes are on the crystal's structure and ground state.", "The magnetic order is undecided, since the lowest states are too close to rank with confidence.", "In its magnetic order, a distortion strains the crystal by up to 0.3% and shifts atoms by up to 0.02 Å, which is averaged out in the structure that is given."], "on_the_method": {"known_error": "In our tests HSE06 and r²SCAN disagreed on which magnets are half-metals, as on Co₂MnSi and Co₂FeSi, and we have no test of one spin's gap against measurement."}}, "run_times": {"this_property": ["HSE06 single point with band energies, 2 runs (16 atoms, 75 k-points, bands at 7 k-points, spin-polarised): 6.1 to 6.2 min each on 16 vCPUs (Intel Xeon).", "PBEsol+U single point, 3 runs (16 atoms, 16 k-points, spin-polarised): 9 to 11 s each on 4 vCPUs (Intel Xeon), summing to 29 s.", "PBEsol+U search for the lowest filling of the orbitals (16 atoms, 16 k-points, spin-polarised, light settings): 8 s on 4 vCPUs (Intel Xeon).", "Together these used 3.3 vCPU-hours."]}}